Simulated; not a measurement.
{"series": "Si at the Σ3 (110) twist boundary of bcc metals", "what_changes": "the host", "about": "These values are gathered from the members' own records, and the series may have further members that aren't given here. A pair of members is compared in the methods that have both. The methods disagree on it if two put it in opposite orders, each by more than any stated margin, and it's otherwise too close to tell if one is within that margin. Signs are counted likewise. A percentage is null where the mean size is within the margin. Agreement between methods doesn't show that they're right.", "quantities": [{"quantity": "segregation energy, in eV: the guest's lowest form at the boundary less its lowest in the bulk, so negative where it's bound", "methods_and_checks": ["r²SCAN relaxations, from a learned potential's search, with the other methods as single points on those structures, scaled to their own lattices. They're at 0 K, with one guest in a small periodic cell. In our tests on 14 cases in metals, twice the area moved the lowest segregation energy by 0.04 eV on average (6% of the mean size, and at most 0.20 eV), and the change in the work of separation by 0.05 eV on average (5% of the mean size, and at most 0.39 eV). Harder searches on other potentials found a form over 0.05 eV lower, in the bulk or at the boundary, in none of 40 random cases, and on the faces in 1 of 40. This sort missed its lab check, of segregation energies in metals. Differences between guests' enthalpies in one metal were off by 0.43 eV, or 139% of their measured size. The median of three of our higher-energy boundaries stood for a polycrystal. Ours is the lowest site's energy at 0 K, while a measurement is made hot, and averages over many sites."], "members": [{"member": "Mo", "r²SCAN": -0.13, "PBEsol": -0.11, "RPBE": -0.13}, {"member": "W", "r²SCAN": -0.35, "PBEsol": -0.27, "RPBE": -0.31}], "agreement": {"margin": 0.05, "all methods": {"on_each_member's_sign": {"agree": 2, "disagree": 0}, "on_each_pair's_order": {"agree": 1, "disagree": 0}}, "PBEsol against r²SCAN": {"on_each_member's_sign": {"agree": 2, "disagree": 0}, "on_each_pair's_order": {"agree": 1, "disagree": 0}, "mean_difference": 0.05, "mean_absolute_difference_as_percent_of_the_mean_size": 20.8, "mean_absolute_difference_in_changes_between_members_as_percent_of_their_mean_size": 27.3}, "RPBE against r²SCAN": {"on_each_member's_sign": {"agree": 2, "disagree": 0}, "on_each_pair's_order": {"agree": 1, "disagree": 0}, "mean_difference": 0.02, "mean_absolute_difference_as_percent_of_the_mean_size": 8.3, "mean_absolute_difference_in_changes_between_members_as_percent_of_their_mean_size": 18.2}}}, {"quantity": "change in the ideal work of separation, in eV for each guest, when the boundary is parted into two free faces, with the guest in its lowest form on or just under either face", "methods_and_checks": ["r²SCAN relaxations, from a learned potential's search, with the other methods as single points on those structures, scaled to their own lattices. They're at 0 K, with one guest in a small periodic cell. In our tests on 14 cases in metals, twice the area moved the lowest segregation energy by 0.04 eV on average (6% of the mean size, and at most 0.20 eV), and the change in the work of separation by 0.05 eV on average (5% of the mean size, and at most 0.39 eV). Harder searches on other potentials found a form over 0.05 eV lower, in the bulk or at the boundary, in none of 40 random cases, and on the faces in 1 of 40. This sort passed its lab check, of the sign of a guest's effect on cohesion in metals. Most of those measurements are loose, and the size of the change is unchecked."], "members": [{"member": "Mo", "r²SCAN": -1.01, "PBEsol": -0.96, "RPBE": -0.94}, {"member": "W", "r²SCAN": -1.33, "PBEsol": -1.28, "RPBE": -1.24}], "agreement": {"margin": 0.05, "all methods": {"on_each_member's_sign": {"agree": 2, "disagree": 0}, "on_each_pair's_order": {"agree": 1, "disagree": 0}}, "PBEsol against r²SCAN": {"on_each_member's_sign": {"agree": 2, "disagree": 0}, "on_each_pair's_order": {"agree": 1, "disagree": 0}, "mean_difference": 0.05, "mean_absolute_difference_as_percent_of_the_mean_size": 4.3, "mean_absolute_difference_in_changes_between_members_as_percent_of_their_mean_size": 0.0}, "RPBE against r²SCAN": {"on_each_member's_sign": {"agree": 2, "disagree": 0}, "on_each_pair's_order": {"agree": 1, "disagree": 0}, "mean_difference": 0.08, "mean_absolute_difference_as_percent_of_the_mean_size": 6.8, "mean_absolute_difference_in_changes_between_members_as_percent_of_their_mean_size": 6.3}}}]}